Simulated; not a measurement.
{"reaction": "HfCpCl3 + cyclo[NHSiH2NHSiH2] → Hf(NHSiH2NHSiH2(cyclo[CHCHCHCHCH]))Cl3", "site": "cyclo[NHSiH2NHSiH2] stands for a silazane ring of two Si. The surface is silicon nitride.", "what": "Exchange, which opens the ring. It breaks Hf–C and Si–N, and makes Hf–N and Si–C.", "abbreviations": {"Cp": "cyclopentadienyl, C5H5"}, "about": "In area-selective deposition, unwanted growth often starts at a few sites or flaws of the surface that should stay bare. This is one first reaction at such a site, of a precursor, a fragment of one, an inhibitor, a co-reactant or a by-product. The second reactant is a small molecule that stands for one site of a surface, and its other groups only cap the bonds that would go on into the solid. It's free in the gas, so it lacks the solid's stiffness, crowding and neighbouring sites, and a cap that bends round and binds can set a value or a trend. Each molecule is taken as a monomer, though some dimerise, as many of Al's do. The entropies and rates are those of two free molecules, so they don't give a chance of sticking to a surface. The reaction was listed by rule, so the same pair may react faster in another way, and its molecules may never have been made. A complex may be held by a cap, and needn't be the lowest. Formulas show which atoms were joined at the start, and no multiple bonds.", "method": {"program": "PySCF 2.15.1, in Gaussian basis sets with density fitting. Elements beyond Kr have scalar-relativistic core potentials, and lighter ones no relativity.", "search": "The learned potential OrbMol-v2 searched each molecule's shapes, conformers and spins. It sought the path from random guesses with the bonds half made, and by drawing the free molecules together, and followed each saddle down on both sides. Isomers of one complex are taken to interconvert freely.", "structures": "The lowest few forms of each molecule and the lowest path's saddles were relaxed in ωB97X-D3(BJ), in def2-TZVP with def2-SVP on C and H. So were that path's intermediates, and the reactants' complex and the deepest one where the potential binds them by over 34 kJ/mol, in one whole spin. That functional also gave the harmonic vibrations (by finite differences), the dipoles, the Mayer bond orders and the Hirshfeld charges, whose free atoms are spherical, spin-restricted Hartree–Fock ones.", "energies": "Single points on those structures in def2-TZVPD, with no counterpoise correction. ωB97M-V is the main method, and each molecule has the spin that is lowest in it. Open shells are unrestricted, and so is a singlet saddle, pair's complex or molecule with a partly filled d shell, where ωB97X-D3(BJ) finds that lower. Those states were tested for stability only in that functional, from which the others start. The d⁰ molecules of Cr, Ru and Os were tested too, unless a doubt says otherwise, but are taken as open shells only where all four functionals prefer that by 8 kJ/mol or more, since exact exchange favours it. Other singlet molecules are restricted and untested. r²SCAN has no exact exchange, and usually puts barriers too low. Spin–orbit coupling is left out, but for the levels of free O, OH and halogen atoms, which are from separate first-order PBE0 runs in our DFT code.", "thermal_terms": "Ideal gases at 1 bar, of rigid rotors with unscaled harmonic vibrations, each in one conformer. The entropy of modes under about 100 cm⁻¹ is damped by Grimme's formula. All the methods share these terms.", "rates": "Transition-state theory from the free reactants over each saddle, with Eckart's tunnelling. That is in series with their meeting, as hard spheres 5 Å across, and with the products' parting, by detailed balance with such a meeting (or for a single product, with its falling apart at kT/h). They're forward rates, in the limit of high pressure, with any complex in a steady state. An error of 10 kJ/mol changes one eightfold at 300 °C. The shared entropies' error can be tenfold too, and isn't in the spread."}, "known_errors": ["Against measurements on small molecules, ωB97M-V missed three of our five marks. Its reaction enthalpies are off by 7 kJ/mol on average (8%) in 27 cases with no transition metal, which passed, and by 20 (24%) in 14 with one, which missed. Its 16 rates of abstraction are off threefold on average, which passed. Its 12 other rates are off twentyfold, and their changes between like cases by 106%, which missed. The worst are its only two of transition metals: Ti(NMe2)4 with NH3 is ten million times too slow, for no known reason, and Fe(CO)4 with H2, which changes spin, 20,000 times too fast. Its 20 activation energies are off by 7 kJ/mol (42%), which missed. In that order CCSD(T), which lacks that Ti case, is off by 6%, 16%, elevenfold, eightfold and 21%. Four more cases have no calculated rate. Nearly all the rates are of silanes and germanes, and none is of Mo, W, Ru, Rh or Ir, nor of an exchange between centres, a silylation, an addition to an oxo or a transfer of O.", "In 47 random cases with a rate, most of them small, a separate search from other random starts gave one over ten times higher in 1 (2%), by 300,000 times, and over ten times lower in 2.", "DFT refines only the potential's lowest saddle for a stage, unless that fails. ", "No site's model was checked against a measurement on a surface. So a small difference between two sites may be chance."], "molecules": {"HfCpCl3": {"spin": "singlet", "reacting_bonds": ["Hf–C 2.47 Å, order 0.37; summed over that group's 5 donor atoms, 1.82"], "charges_e": ["Hf +0.56"], "dipole_D": 4.32, "symmetry_number": 1}, "cyclo[NHSiH2NHSiH2]": {"spin": "singlet", "reacting_bonds": ["Si–N 1.73 Å, order 1.05"], "charges_e": ["Si +0.42"], "dipole_D": 0.0, "symmetry_number": 4}, "Hf(NHSiH2NHSiH2(cyclo[CHCHCHCHCH]))Cl3": {"spin": "singlet", "reacting_bonds": ["Hf–N 2.04 Å, order 1.06", "Si–C 1.90 Å, order 0.92"], "charges_e": ["Hf +0.64", "Si +0.38"], "dipole_D": 5.83, "symmetry_number": 1}}, "the_parted_bond_in_the_product": "Hf–C 5.26 Å, order 0.00", "reaction_enthalpy_at_298_K_kJ_mol": {"ωB97M-V": -22.3, "PW6B95-D3(BJ)": -11.5, "PBE0-D3(BJ)": -26.7, "r²SCAN-D4": -25.4, "range": "15.2 kJ/mol, 71% of their mean size", "signs": "agree"}, "of_which_zero_point_kJ_mol": 4.7, "reaction_entropy_at_298_K_J_mol_K": -180.0, "ωB97M-V_reaction_free_energy_at_1_bar_kJ_mol": {"100 °C": 45.8, "200 °C": 65.1, "300 °C": 84.3, "400 °C": 103.5}, "paths": [{"whole_spin": "singlet", "tries": 128, "path": "The lowest found. A lower one may exist.", "stages": [{"saddle_between": "the reactants' complex and the product, by descents in DFT", "imaginary_mode_cm-1": "90i", "enthalpy_over_the_free_reactants_at_298_K_kJ_mol": {"ωB97M-V": 81.2, "PW6B95-D3(BJ)": 70.8, "PBE0-D3(BJ)": 65.1, "r²SCAN-D4": 68.6, "range": "16.1 kJ/mol, 23% of their mean size", "signs": "agree"}, "of_which_zero_point_kJ_mol": 7.3, "entropy_at_298_K_J_mol_K": -209.2, "parting": ["Hf–C 2.50 Å, order 0.43; summed over that group's 5 donor atoms, 0.61", "Si–N 1.87 Å, order 0.77"], "forming": ["Hf–N 2.20 Å, order 0.59", "Si–C 2.45 Å, order 0.30"], "other_bonds_between_the_two": ["Hf–Si 2.92 Å, order 0.25", "Hf–H 2.17 Å, order 0.24", "C–Si 2.50 Å, order 0.31"], "charge_on_the_first_reactants_atoms_e": -0.09, "structure_Å": "Hf 0.00 0.00 0.00; C -1.38 -1.92 -3.21; H -1.10 -2.70 -3.92; C -2.41 -2.03 -2.23; H -3.12 -2.85 -2.13; C -2.46 -0.80 -1.51; H -3.24 -0.49 -0.82; C -1.44 0.05 -2.05; H -1.41 1.14 -1.91; C -0.80 -0.66 -3.11; H 0.02 -0.27 -3.72; Cl 1.08 -0.58 2.02; Cl -1.43 1.70 0.82; Cl 1.75 0.99 -1.21; N 0.08 -2.11 -0.63; H 0.12 -2.12 -1.65; Si 0.74 -3.55 0.17; H 1.84 -3.31 1.11; H 1.17 -4.53 -0.87; N -0.83 -3.81 0.81; H -1.21 -4.49 1.45; Si -1.61 -2.43 0.10; H -1.56 -1.17 0.96; H -3.05 -2.78 0.22"}], "lowest_complexes_found": [{"what": "the reactants' complex", "enthalpy_over_the_free_reactants_at_298_K_kJ_mol": {"ωB97M-V": -62.8, "PW6B95-D3(BJ)": -65.2, "PBE0-D3(BJ)": -58.1, "r²SCAN-D4": -51.1, "range": "14.1 kJ/mol, 24% of their mean size", "signs": "agree"}, "entropy_at_298_K_J_mol_K": -203.0, "parting": ["Hf–C 2.46 Å, order 0.38; summed over that group's 5 donor atoms, 1.88", "Si–N 1.79 Å, order 0.88"], "forming": ["Hf–N 2.32 Å, order 0.45", "Si–C 3.48 Å, order 0.00"], "charge_on_the_first_reactants_atoms_e": -0.14}]}], "rates": {"°C": [100, 200, 300, 400], "log10_rate_constant_cm3_per_molecule_and_s": {"ωB97M-V": [-28.7, -26.2, -24.5, -23.3], "PW6B95-D3(BJ)": [-27.3, -25.0, -23.5, -22.5], "PBE0-D3(BJ)": [-26.5, -24.4, -23.0, -22.0], "r²SCAN-D4": [-27.0, -24.8, -23.3, -22.3], "range": [2.2, 1.8, 1.5, 1.3]}, "ωB97M-V_log10_chance_per_collision": [-19.2, -16.6, -15.0, -13.8], "ωB97M-V_limited_at_300_°C_by": "a saddle", "ωB97M-V_tunnelling_factor_at_the_highest_saddle": [1.0, 1.0, 1.0, 1.0]}, "doubts": ["Some of these results are doubtful; see the notes after them."], "notes_on_the_results": {"doubts": ["In the product the new group has bent back and binds the metal again (Hf–N 2.40 Å, order 0.35), which lowers its enthalpy and entropy. A surface may not allow that, unless it's by a neighbouring group of the site itself.", "The highest saddle is also held by another of the model's groups (Hf–H 2.17 Å, order 0.24). Unless that is a neighbouring group of the site itself, a surface may not offer it, so the saddle may lie too low.", "cyclo[NHSiH2NHSiH2] has an imaginary mode, of 164i cm⁻¹, which is counted as real. A lower structure may lie near."]}, "run_times": ["search over shapes, conformers and spins, with the learned potential OrbMol-v2, 3 runs (10 to 24 atoms): 28 to 65 s each on 4 vCPUs (AMD EPYC, Intel Xeon).", "ωB97X-D3(BJ) relaxations and vibrations, and single points in four functionals, in PySCF, 2 runs (10 to 14 atoms): 187 to 1,043 s each on 8 vCPUs (AMD EPYC).", "ωB97X-D3(BJ) relaxations and vibrations, and single points in four functionals, in PySCF (24 atoms): 4,492 s on 16 vCPUs (AMD EPYC).", "search for a reaction's path, with the learned potential OrbMol-v2, 2 runs (24 atoms): 851 to 972 s each on 16 vCPUs (AMD EPYC).", "ωB97X-D3(BJ) saddle search and vibrations, and single points in four functionals, in PySCF (24 atoms): 12,822 s on 16 vCPUs (AMD EPYC).", "ωB97X-D3(BJ) relaxation of a complex, its vibrations, and single points in four functionals, in PySCF (24 atoms): 5,425 s on 16 vCPUs (AMD EPYC)."]}